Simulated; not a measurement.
{"subject": "Segregation of P to the Σ11 (332)[1-10] symmetric tilt boundary of Mo (bcc)", "series": ["Guests at the Σ11 (332)[1-10] symmetric tilt boundary of Mo (bcc), in which the guest changes", "P at the grain boundaries of Mo (bcc), in which the boundary changes", "P at the Σ11 (332)[1-10] symmetric tilt boundary of bcc metals, in which the host changes"], "method": "Plane-wave PAW r²SCAN, at a cutoff of 450 eV, with no spin–orbit coupling, zero-point energy or entropy. The periodic cell has 152 sites and one guest for every 0.93 nm² of the boundary, 10.3 Å from its images. Its size is fixed, and its second boundary, whose atoms are held, is 13.0 Å away. The learned potential PET-MAD proposed forms at the boundary from 54 starts. r²SCAN relaxed 8 of those forms, mostly the likeliest to be lowest. The perfect crystal, in a cell of 128 sites, was searched likewise. The starts had the guest both on sites and in holes, and an atom that it replaces goes to the perfect crystal. A guest beside a vacancy wasn't tried, and a large one may lie lower there. Relaxations ran to 0.015 eV/Å, looser than the program's default, on 4 k-points with a Gaussian smearing of 0.25 eV. Each energy is a single point on 24 k-points, at a smearing of 0.15 eV, with a search for lower electronic states, extrapolated to no smearing. In those the program solves a few k-points and interpolates to the rest, which isn't its default, and the search's trials take a coarser mesh. The other cells' meshes are about as dense. The other methods are such single points on r²SCAN's lowest structures, scaled to their own volume of Mo: PBEsol (300 eV, lengths × 0.9932) and RPBE (300 eV, lengths × 1.008). Neighbours are an element's atoms up to 1.25 times as far as its nearest. A segregation energy is a form's energy less that of the guest's lowest form in the perfect crystal, so a negative one means that the boundary binds it. Whether the guest would dissolve or precipitate isn't tested.", "known_errors": "In our tests on 14 cases in metals, twice the area moved the lowest segregation energy by 0.04 eV on average (6% of the mean size, and at most 0.20 eV), and the change in the work of separation by 0.05 eV on average (5% of the mean size, and at most 0.39 eV). Harder searches on other potentials found a form over 0.05 eV lower, in the bulk or at the boundary, in none of 40 random cases, and on the faces in 1 of 40.", "lab_check": "This sort missed its lab check, of segregation energies in metals. Differences between guests' enthalpies in one metal were off by 0.43 eV, or 139% of their measured size. The median of three of our higher-energy boundaries stood for a polycrystal. Ours is the lowest site's energy at 0 K, while a measurement is made hot, and averages over many sites.", "clean_boundary": {"method": "r²SCAN", "crystal": "bcc", "sigma": 11, "disorientation_deg": 50.48, "energy_J_m2": 1.934, "excess_volume_A": 0.22, "work_of_separation_J_m2": 4.58, "roomiest_hole_radius_A": 2.0, "roomiest_hole_radius_in_the_bulk_A": 1.76, "repeat_in_coincidence_cells": 1, "found_by": "A search of 5,443 trials on interatomic potentials, ranked by the learned PET-MAD, varied the grains' slide, the boundary's number of atoms and its repeat, at the crystal's composition. r²SCAN relaxed the lowest candidates, and this is the lowest of those that ended soundly, or the simplest that ties with it. Another form lies within 3% of its energy."}, "in_the_perfect_crystal": [{"form": "in place of Mo", "r²SCAN": {"site_without_the_guest": {"neighbours": "14 Mo at a mean 2.91 Å", "Voronoi_volume_A3": 15.6}, "guest_to_neighbours_A": {"Mo": [2.72, 2.72, 2.72, 2.72, 2.72, 2.72, 2.72, 2.72, 3.14, 3.14, 3.14, 3.14, 3.14, 3.14]}, "guest_Voronoi_volume_A3": 15.5, "largest_move_of_the_host_A": 0.01, "guest_Bader_charge_e": -1.04}}], "at_the_boundary": [{"form": "interstitial, 0.7 Å from the plane", "such_places_per_nm2": 8.59, "r²SCAN": {"nearest_site_of_the_clean_cell_A": 1.75, "guest_to_neighbours_A": {"Mo": [2.29, 2.3, 2.4, 2.63, 2.63, 2.64, 2.64, 2.77, 2.77]}, "guest_Voronoi_volume_A3": 13.1, "largest_move_of_the_host_A": 0.58, "guest_Bader_charge_e": -1.11, "segregation_energy_eV": -1.43}}, {"form": "in place of Mo, 0.7 Å from the plane", "such_places_per_nm2": 8.59, "r²SCAN": {"site_without_the_guest": {"neighbours": "12 Mo at a mean 2.84 Å", "Voronoi_volume_A3": 15.6}, "guest_to_neighbours_A": {"Mo": [2.46, 2.48, 2.53, 2.62, 2.66, 2.66, 2.87, 2.88, 2.9, 2.91]}, "guest_Voronoi_volume_A3": 14.5, "largest_move_of_the_host_A": 0.27, "guest_Bader_charge_e": -1.13, "segregation_energy_eV": -1.29}}, {"form": "interstitial, 2.1 Å from the plane", "such_places_per_nm2": 8.59, "r²SCAN": {"nearest_site_of_the_clean_cell_A": 1.26, "guest_to_neighbours_A": {"Mo": [2.27, 2.29, 2.41, 2.6, 2.6, 2.72, 2.72, 2.76, 2.76]}, "guest_Voronoi_volume_A3": 13.3, "largest_move_of_the_host_A": 1.07, "guest_Bader_charge_e": -1.1, "segregation_energy_eV": -1.1}}, {"form": "in place of Mo, 1.9 Å from the plane", "such_places_per_nm2": 8.59, "r²SCAN": {"site_without_the_guest": {"neighbours": "12 Mo at a mean 2.83 Å", "Voronoi_volume_A3": 15.5}, "guest_to_neighbours_A": {"Mo": [2.47, 2.53, 2.56, 2.64, 2.65, 2.73, 2.89, 2.89, 3.06, 3.07, 3.08]}, "guest_Voronoi_volume_A3": 15.1, "largest_move_of_the_host_A": 0.5, "guest_Bader_charge_e": -1.09, "segregation_energy_eV": -1.08}}, {"form": "in place of Mo, 3.1 Å from the plane (the tightest site)", "such_places_per_nm2": 8.59, "r²SCAN": {"site_without_the_guest": {"neighbours": "12 Mo at a mean 2.85 Å", "Voronoi_volume_A3": 15.3}, "guest_off_that_site_A": 0.33, "guest_to_neighbours_A": {"Mo": [2.49, 2.51, 2.55, 2.59, 2.69, 2.7, 2.82, 2.83, 2.89, 2.9]}, "guest_Voronoi_volume_A3": 14.5, "largest_move_of_the_host_A": 0.59, "guest_Bader_charge_e": -1.08, "segregation_energy_eV": -0.81}}, {"form": "in place of Mo, 0.7 Å from the plane (the roomiest site)", "such_places_per_nm2": 8.59, "r²SCAN": {"site_without_the_guest": {"neighbours": "13 Mo at a mean 2.99 Å", "Voronoi_volume_A3": 17.8}, "guest_off_that_site_A": 0.86, "guest_to_neighbours_A": {"Mo": [2.58, 2.58, 2.61, 2.62, 2.63, 2.65, 2.65, 2.67, 3.05, 3.18]}, "guest_Voronoi_volume_A3": 15.2, "largest_move_of_the_host_A": 0.73, "guest_Bader_charge_e": -1.06, "segregation_energy_eV": -0.35}}], "lowest_form": {"segregation_energy_eV": {"r²SCAN": -1.43, "PBEsol": -1.2, "RPBE": -1.32}, "agreement": "The methods agree on the sign. In r²SCAN, PBEsol and RPBE the boundary binds the guest. They span 0.23 eV, or 16% of the largest."}, "cohesion": {"method": "The cell is parted at the weakest cut that was found for the clean boundary (others may be as weak) by 13 Å of vacuum, with a dipole correction, and relaxed. The change in the work of separation is the guest's energy on the faces less that in its lowest form at the boundary (Rice and Wang's measure), so a positive one strengthens it and a negative one embrittles it. This is ideal brittle parting, with no plasticity, and it matters only as far as the guest gathers there. r²SCAN relaxed 3 of the potential's forms on the faces.", "lab_check": "This sort passed its lab check, of the sign of a guest's effect on cohesion in metals. Most of those measurements are loose, and the size of the change is unchecked.", "with_the_guest_in_its_lowest_form_on_or_just_under_either_face": {"form": "added, 0.5 Å beyond the outermost plane of a face", "r²SCAN": {"guest_to_neighbours_A": {"Mo": [2.46, 2.56, 2.68, 2.68, 2.86, 2.87, 3.06]}, "largest_move_of_the_host_A": 0.18, "guest_Bader_charge_e": -0.98, "change_in_work_function_eV": 0.15, "segregation_energy_eV": -2.71}, "change_in_work_of_separation_eV_per_guest": {"r²SCAN": -1.28, "PBEsol": -1.23, "RPBE": -1.18}, "at_this_coverage": {"r²SCAN": {"J_m2": -0.22, "percent_of_the_clean_work": -4.8}}, "agreement": "The methods agree on the sign. In r²SCAN, PBEsol and RPBE it lowers the work of separation of the boundary. They span 0.10 eV, or 8% of the largest."}, "with_the_guest_left_where_that_cut_finds_it": "the same form"}, "structure": {"about": "The lowest form at the boundary, relaxed in r²SCAN, in Å, from the guest outwards. The boundary is normal to z.", "cell": [[8.912, 5.225, 0.0], [-8.912, 5.225, 0.0], [0.0, 0.0, 25.967]], "atoms": "P 0.00 0.00 0.00; Mo 0.00 0.89 -2.11; Mo 0.00 0.98 2.08; Mo 0.00 -2.40 -0.07; Mo 2.22 -0.60 1.27; Mo -2.22 -0.60 1.27; Mo -2.17 -0.72 -1.31; Mo 2.18 -0.72 -1.31; Mo 2.10 1.80 0.00; Mo -2.11 1.80 0.00; Mo 0.00 3.33 0.33; Mo 0.00 -1.51 3.17; Mo 0.00 -1.67 -3.19; Mo -2.28 2.18 -2.55; Mo 2.28 2.18 -2.55; Mo 2.24 2.34 2.53; Mo -2.25 2.34 2.53; Mo 2.33 -3.47 -0.02; Mo -2.33 -3.47 -0.02; Mo 2.22 -2.91 2.49; Mo -2.22 -2.91 2.50; Mo 2.23 -0.05 3.88; Mo -2.24 -0.05 3.88; Mo -2.24 -0.21 -3.87; Mo 2.24 -0.21 -3.87; Mo -2.21 -3.06 -2.53; Mo 2.21 -3.06 -2.53; Mo 0.00 -4.37 1.76; Mo 0.00 1.23 -4.61; Mo -4.42 0.67 -1.69; Mo 4.42 0.68 -1.69; Mo 0.00 3.60 -3.16; Mo 0.00 1.40 4.60; Mo 4.41 0.86 1.78; Mo -4.41 0.86 1.78; Mo 0.00 -4.56 -1.68; Mo 0.00 3.77 3.18; Mo 4.53 -2.04 0.26; Mo -4.53 -2.04 0.26; Mo 4.44 -1.49 3.13; Mo -4.45 -1.49 3.13; Mo -4.42 -1.65 -3.13; Mo 4.42 -1.65 -3.13; Mo 0.00 -3.85 4.50; Mo 0.00 -0.99 5.85; Mo 0.00 -1.19 -5.86; Mo 0.00 -4.04 -4.49; Mo 2.23 -2.42 5.17; Mo -2.23 -2.42 5.17; Mo -2.23 -2.60 -5.18; Mo 2.23 -2.60 -5.18; Mo -2.24 2.64 -5.20; Mo 2.25 2.64 -5.20; Mo 2.23 2.82 5.19; Mo -2.24 2.82 5.19; Mo -4.46 1.19 -4.48; Mo 4.47 1.19 -4.48; Mo 4.45 1.37 4.49; Mo -4.46 1.38 4.49; Mo 6.67 -0.58 1.24; Mo -6.67 -0.58 1.24; Mo -6.67 -0.73 -1.32; Mo 6.67 -0.73 -1.32; Mo -2.24 0.24 -6.52; Mo 2.24 0.24 -6.52; Mo 2.24 0.44 6.53; Mo -2.24 0.44 6.52; Mo 0.00 4.07 -5.85; Mo 0.00 4.26 5.85; Mo 0.00 1.67 -7.20; Mo 4.45 -0.99 5.85; Mo -4.46 -0.99 5.84; Mo 4.45 -1.18 -5.84; Mo -4.46 -1.18 -5.84; Mo 0.00 1.88 7.21; Mo 6.67 -0.04 3.84; Mo -6.67 -0.21 -3.84; Mo -6.68 -0.04 3.84; Mo 6.67 -0.21 -3.84; Mo 0.00 -3.35 7.19; Mo 0.00 -3.55 -7.19; Mo 2.22 -1.93 7.84; Mo -2.23 -1.93 7.84; Mo 2.23 -2.13 -7.85; Mo -2.23 -2.13 -7.85; Mo 0.00 -0.49 8.55; Mo 0.00 -0.71 -8.54; Mo 4.46 1.67 -7.18; Mo -4.46 1.67 -7.18; Mo 4.46 1.87 7.19; Mo -4.46 1.87 7.19; Mo 2.23 3.10 -7.85; Mo -2.23 3.10 -7.85; Mo 2.22 3.30 7.84; Mo -2.23 3.30 7.84; Mo -6.68 0.25 -6.51; Mo 6.68 0.25 -6.51; Mo 6.68 0.45 6.52; Mo -6.68 0.45 6.51; Mo 2.23 0.71 -9.18; Mo -2.23 0.71 -9.18; Mo 2.23 0.92 9.18; Mo -2.24 0.92 9.18; Mo 4.45 -0.49 8.55; Mo 4.46 -0.71 -8.53; Mo -4.46 -0.71 -8.53; Mo -4.46 -0.49 8.55; Mo 0.00 4.52 -8.53; Mo 0.00 4.74 8.55; Mo 0.00 2.15 -9.88; Mo 0.00 2.37 9.88; Mo 0.00 -2.86 9.88; Mo 0.00 -3.08 -9.88; Mo 2.22 -1.42 10.45; Mo -2.23 -1.42 10.45; Mo 2.23 -1.68 -10.51; Mo -2.23 -1.68 -10.51; Mo 4.45 2.14 -9.88; Mo -4.46 2.14 -9.88; Mo 4.45 2.37 9.87; Mo -4.46 2.36 9.87; Mo 0.00 -0.24 -11.21; Mo 2.23 3.55 -10.51; Mo -2.23 3.55 -10.51; Mo 2.22 3.80 10.45; Mo -2.23 3.80 10.45; Mo 0.00 0.03 11.36; Mo 6.68 0.71 -9.17; Mo -6.69 0.71 -9.17; Mo 6.68 0.92 9.17; Mo -6.69 0.92 9.17; Mo 2.22 1.44 11.66; Mo -2.23 1.44 11.66; Mo 2.22 1.19 -11.78; Mo -2.23 1.19 -11.78; Mo 4.45 -0.24 -11.21; Mo -4.46 -0.24 -11.21; Mo 4.45 0.03 11.36; Mo -4.46 0.03 11.36; Mo 0.00 4.99 -11.21; Mo 2.22 -3.79 11.66; Mo -2.23 -3.79 11.66; Mo 0.00 -5.20 11.36; Mo 0.00 -2.59 -12.69; Mo 0.00 2.64 -12.69; Mo 2.22 -1.17 12.97; Mo -2.23 -1.17 12.97; Mo 6.68 1.19 -11.78; Mo -6.69 1.19 -11.78; Mo 4.45 -2.59 -12.69; Mo -4.46 -2.59 -12.69; Mo 6.68 -1.17 12.97; Mo -6.69 -1.17 12.97"}, "run_times": ["relaxations with the learned potential PET-MAD, which propose the guest's sites, 3 runs (128 to 152 atoms): 111 to 340 s each on 16 vCPUs (AMD EPYC).", "r²SCAN relaxation, 20 runs (128 to 153 atoms): 177 to 1,133 s each on 8 vCPUs (AMD EPYC, Intel Xeon).", "r²SCAN single point, with a search for lower electronic states, in the DFT code, 10 runs (128 to 153 atoms): 340 to 3,038 s each on 16 vCPUs (AMD EPYC, Intel Xeon, Intel Xeon 6975P-C).", "r²SCAN single point, with a search for lower electronic states, in the DFT code, 2 runs (128 to 152 atoms): 34 to 59 s each on one H200.", "PBEsol stresses of the perfect crystal, for its lattice, in the DFT code (1 atoms): 5 s on 16 vCPUs (AMD EPYC).", "PBEsol single point, with a search for lower electronic states, in the DFT code, 3 runs (128 to 152 atoms): 20 to 30 s each on one H200.", "PBEsol single point, with a search for lower electronic states, in the DFT code, 2 runs (128 to 153 atoms): 144 to 587 s each on 16 vCPUs (AMD EPYC, Intel Xeon).", "RPBE stresses of the perfect crystal, for its lattice, in the DFT code (1 atoms): 4 s on 16 vCPUs (AMD EPYC).", "RPBE single point, with a search for lower electronic states, in the DFT code, 3 runs (128 to 152 atoms): 16 to 26 s each on one H200.", "RPBE single point, with a search for lower electronic states, in the DFT code, 2 runs (128 to 153 atoms): 100 to 459 s each on 16 vCPUs (AMD EPYC, Intel Xeon).", "r²SCAN relaxation (152 atoms): 21 s on one H200.", "r²SCAN relaxation, 5 runs (151 to 153 atoms): 332 to 721 s each on 16 vCPUs (AMD EPYC, Intel Xeon).", "PBEsol single point, with a search for lower electronic states, in the DFT code (153 atoms): 30 s on one H100.", "RPBE single point, with a search for lower electronic states, in the DFT code (153 atoms): 29 s on one H100."]}